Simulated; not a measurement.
{"film": "amorphous In₂O₃", "defect": "one F in place of an O", "series": "F atoms in place of O in amorphous In₂O₃, from site to site", "method": "Plane-wave PAW DFT in our DFT code, at the one k-point (¼, ¼, ¼) and at the film's own fixed lattice. r²SCAN found the structures, with the middle of a smooth cutoff at 330 eV in the searches and then at 540 eV. HSE06, DD-PBE0 and HISS are single points at those structures, at 510 eV. DD-PBE0 has 1/ε∞ = 0.243 of exact exchange, by the film's calculated ε∞, and HISS is a double range-separated hybrid. An even number of electrons was relaxed without spin, and then tested for a lower magnetic state in r²SCAN, but not in the hybrids. \"HSE06, relaxed\" is no single point, but has each structure converged again in HSE06. At each charge DFT relaxed starting structures about the site. Where a first round of those gave a form of the wanted sort, with an even number of electrons, a learned potential proposed more. The lowest form of that sort was taken, which needn't be the lowest in the cell. Where hops were searched, it then settled, step by step, into any lower minimum that it reaches with its charge kept, either over less than 0.2 eV or, if that minimum is no hop away, by a way no higher than its lowest hop. The film wasn't annealed about it. At +1 it's the ion F⁻ at the chosen O's site, or within 2.5 Å of it. At −1, r²SCAN searched for a form that traps two further electrons on metals, of which one lies within 4.2 Å of that site or of the ion. Where there is none, or the level (+1/−1) lies over the conduction edge, it's a shallow donor as far as this search shows, and any such trap is at most metastable. Its starts had the ion at or beside its site, so that form and level are for an ion that has had no time to diffuse away. Parting into a neutral vacancy and a distant ion is often lower, and is estimated apart, where both were calculated. That adds the vacancy's formation energy to that of the added ion that is its cell's lowest in r²SCAN, with no interaction or barrier. Charge 0 wasn't searched, since all three traps of one electron that we tested gave it to the band in a larger cell. A hop moves the defect by over 1.5 Å, or changes which anions are bonded to each other. It keeps its charge all the way, and in r²SCAN has a barrier back of at least 0.15 eV. Ways on which the charge leaves for a band weren't aimed at, and don't count. A move of under 2.5 Å counts only if the ion both loses a metal and gains one. Changing places with an O was hardly searched. A hop may only cross the void that it's in, and leaving that can take several times as much, so the lowest doesn't show how mobile it is. Its hops were aimed at places between the film's atoms. Most leave its own site vacant, though an O may move in. Those by way of a second vacancy, which may be far lower, weren't searched. A hop's barrier is r²SCAN's highest saddle over the start, with no zero-point energy or correction for images. Where it has several, those within 0.1 eV of that one were tested too, and some lower ones, as where its prefactor is large. Its rate adds the waiting time over any of them that lengthens the wait by a quarter or more in some method. An untested one may still be the slowest. A rate is along that one way, and counts no time in any minimum but the start. A hop's end may fall further. A single hop may be undone, so these aren't the activation energies of diffusion. Climbing-image nudged elastic bands (NEBs) ran towards the likeliest neighbouring minima. A saddle was sought at each hump, and any that converged was relaxed down both sides, until saddles, or NEBs with no hump, joined the two ends, or a few rounds had run. The lowest hops found are given, with each sort of end in turn. Rates are from harmonic transition-state theory with quantum modes and no thermal expansion, times Skodje and Truhlar's tunnelling factor for a parabolic barrier. A prefactor is one saddle's rate divided by exp(−barrier/kT), so it includes the zero-point energy, which the barrier leaves out. Every method's rate has r²SCAN's prefactor, in which any other mode within 15 cm⁻¹ of zero counts as 15. The modes are the whole cell's, at the lower cutoff. Structures and charges are r²SCAN's. A way that was still unjoined after a few rounds of NEBs was dropped, unless those put it under every joined hop, in which case more were run. In, Ga and Zn count as bonded to O, F or N within 2.65, 2.35 and 2.5 Å, and to Cl within 0.35 more. Two anions are bonded within 2.1 Å, or 2.3 with Cl. A metal's count of O leaves out an added O₂. Its bond to O is broken or made if it passes that length by 0.15 Å on both sides.", "film's_making": "The film is modelled by 7 cubic, periodic and stoichiometric cells of 180 atoms, with no surface and no hydrogen of their own. A learned potential cooled each from a melt, at 30 K/ps from 1,900 to 700 K, at no pressure. Most compositions were cooled more slowly, but those like this one then tend to crystallise. 5 more of this film's cells were dropped for beginning to crystallise. r²SCAN relaxed the cells to zero pressure, though a cube keeps a shear stress of about 1 GPa, and aged them: it put a vacancy (neutral, and +2) or a proton at each O, or a hydride beside each metal atom, relaxed, undid that and relaxed again, and kept any form that was over 0.04 eV lower with no O–O or metal–metal bond. A wider search can still find lower ones. A sputtered or ALD film isn't made so, and its structure may differ.", "known_errors": "At 14 sites of seven such defects in two compositions, r²SCAN's search was repeated with about twice the starts and paths. Two, of F and Cl in an O's place, found lower starts and hadn't ended. Of the others' 14 lowest barriers, eight stayed within 0.05 eV, and six fell, by 3 to 23%, so a lower hop is often missed. Converged again in cells four times as large, in r²SCAN at the lower cutoff, 13 barriers moved by 0.06 eV (root mean square; 4% of their mean), and one of them by about 20%. Another, which moves 26 atoms, didn't converge there. At the same structures, 94 r²SCAN barriers, none of them O₂'s, differed in VASP by 0.05 eV (root mean square; 4% of their mean), and the oxide ion's by 9%. Against the RPA at the same structures, 131 barriers of F, Cl, N₂ and the oxide ion differed by 8% in r²SCAN, 4% in HSE06, 5% in DD-PBE0 and 14% in HISS (root mean squares, over their mean of 1.3 eV). These defects' prefactors weren't tested, and nor was the harmonic approximation.", "lab_check": "We know of no measured barrier or rate that is surely this defect's, so these values are unchecked.", "cell": {"atoms": "In72 O108", "side_Å": 13.43, "film's_density_g/cm³": 6.77}, "site": "cell 5, site 174 (In3), an O that was chosen at random, apart from its cell's others", "charges": [{"charge": "+1", "start": {"it_is": "a fluoride ion", "its_anions": [{"atom": "F", "its_metals_(and_how_many_O_each_has)": "In at 2.17 Å (4 O), In at 2.26 Å (5 O), In at 2.28 Å (5 O)", "Bader_charge_e": -0.8}]}, "search": "18 relaxations at neighbouring places, 15 NEBs and 15 saddles, some of which may be the same", "hops": [{"hop": "F moves to another place", "its_move_Å": 2.96, "its_metals": {"kept": "In", "lost": "In2", "gained": "In2"}, "from_its_site_at_the_start_and_the_end_Å": [0.3, 2.8], "an_O_ends_within_1_Å_of_where_it_was": false, "saddles_on_the_way": 1, "film's_change": {"furthest_move": "F by 2.96 Å", "move_over_0.5_Å": "1 F, 2 O and 1 In", "bonds_broken": "5 In–O", "bonds_made": "2 In–O"}, "saddle": {"its_unstable_mode_moves_most": "F", "its_anions": [{"atom": "F", "its_metals_(and_how_many_O_each_has)": "In at 2.13 Å (5 O), In at 2.25 Å (4 O), In at 2.44 Å (6 O)", "Bader_charge_e": -0.82}], "atoms_within_3.5_Å_of_the_moving_F_xyz": "F 0.00 0.00 0.00; In 1.08 0.52 -1.75; In -1.64 -0.08 1.55; In 1.57 -0.99 1.59; O 0.20 0.60 2.44; O 2.32 -0.90 -0.55; O -2.49 0.52 -0.19; O 0.10 -2.45 1.21; O -0.78 0.39 -2.79; O 0.26 2.51 -1.72; In -0.04 -2.98 -0.79; In -1.86 2.01 -1.61; In 1.26 2.33 1.84; O 2.84 0.92 1.52", "imaginary_wavenumber_cm⁻¹": 100}, "end": {"it_is": "a fluoride ion", "its_anions": [{"atom": "F", "its_metals_(and_how_many_O_each_has)": "In at 2.18 Å (5 O), In at 2.20 Å (5 O), In at 2.61 Å (5 O)", "Bader_charge_e": -0.81}]}, "end_over_the_start_eV": {"r²SCAN": 0.59, "HSE06": 0.53, "DD-PBE0": 0.54, "HISS": 0.46}, "barrier_eV": {"r²SCAN": 1.07, "HSE06": 1.04, "DD-PBE0": 1.05, "HISS": 1.03, "HSE06, relaxed": 1.04}, "barrier's_range_across_methods": {"eV": 0.04, "percent_of_their_mean": 4}, "repeats": [{"method": "r²SCAN in VASP 6.6.1, with its usual PAW potentials (In_d, Ga_d, Zn, O and F), at 600 eV and at the same k-point and structures. Where a filled level lies within 0.5 eV of the conduction edge, the lower of a singlet and a triplet is taken. A charged cell's PBEsol start warns of BRMIX, as it begins from neutral atoms.", "barrier_eV": 1.09}], "zero-point_change_eV": 0.01, "rates": {"100 °C": {"prefactor_THz": 4.1, "log10_of_the_rate_per_second": {"r²SCAN": -1.8, "HSE06": -1.5, "DD-PBE0": -1.5, "HISS": -1.3, "HSE06, relaxed": -1.5}, "range_in_decades": 0.5}, "250 °C": {"prefactor_THz": 4.7, "log10_of_the_rate_per_second": {"r²SCAN": 2.4, "HSE06": 2.6, "DD-PBE0": 2.6, "HISS": 2.7, "HSE06, relaxed": 2.6}, "range_in_decades": 0.4}, "400 °C": {"prefactor_THz": 4.9, "log10_of_the_rate_per_second": {"r²SCAN": 4.7, "HSE06": 4.9, "DD-PBE0": 4.9, "HISS": 5.0, "HSE06, relaxed": 4.9}, "range_in_decades": 0.3}}, "notes": ["At the end, relaxing in HSE06 led to another structure, with a move of 1.3 Å, so that has no value."]}], "barriers_of_the_other_hops_that_were_found,_in_r²SCAN_at_the_lower_cutoff_eV": [1.23, 2.23, 2.42, 2.77, 2.82, 2.98, 3.16], "notes": ["r²SCAN's search also met a minimum 0.33 eV under the start, with the defect 3.0 Å away and 2 of the atoms moved by over 0.5 Å."]}], "note_on_the_runs": "A run of rough relaxations has up to four, with the time of all and the steps of the longest.", "run_times": ["rough r²SCAN relaxations of a search, in our DFT code, 5 runs (180 atoms): 594 to 1,344 s each on 4 vCPUs (AMD EPYC, Intel Xeon).", "rough r²SCAN bands, with their saddles and descents, in our DFT code, 15 runs (180 atoms): 640 to 8,354 s each on 4 vCPUs (AMD EPYC, Intel Xeon).", "r²SCAN saddle search and single point, in our DFT code (180 atoms): 263 s on 8 vCPUs (AMD EPYC).", "single points in HSE06, DD-PBE0, HISS, with the search for lower states, in our DFT code, 2 runs (180 atoms): 45 to 59 s each on one H100.", "HSE06 saddle search and single point, in our DFT code (180 atoms): 32 s on one H100.", "r²SCAN relaxation and single point, in our DFT code (180 atoms): 222 s on 8 vCPUs (AMD EPYC).", "HSE06 relaxation and single point, in our DFT code (180 atoms): 25 s on one H100.", "the whole cell's rough r²SCAN force constants, by finite differences, in our DFT code, 2 runs (180 atoms): 242 to 279 s each on one H100."]}